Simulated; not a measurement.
{"material": "P2₁/m HfS₃(001) on Fm-3m SrO(100)", "family": "junctions of semiconductors and insulators", "design": {"substrate": "SrO", "film": "HfS3", "fit": 1}, "method": "One abrupt interface between two stoichiometric slabs in vacuum, at 0 K, with the film strained to the substrate. Indices are on the axes of each space group's standard setting. Each crystal was relaxed beforehand in r²SCAN+rVV10 in VASP. The learned potential PET-MAD ranked its faces and endings, and with D3 chose the arrangement, and but for magnetic metals and some other magnets set the film's thinning and inner displacements and each slab's far face, which DFT holds as they are. r²SCAN+rVV10 in our DFT code (PAW, 480 eV, dipole correction) relaxed up to 6 Å on each side of the interface, and the same atoms of each slab alone, for up to three pairs of endings. The values are those of the pair with the highest work of separation less the cost of its two cuts, which is the potential's less what the bare slabs gain in DFT. Band edges are those of the unstrained bulk crystals in HSE06, plus any spin–orbit shift from r²SCAN in VASP, lined up by the atoms' potentials in each slab's middle, and followed to the interface along any field there.", "check_against_measurements": {"summary": "The valence offsets were compared with published measurements on 103 pairs, whatever face was measured, and the conduction offsets on 40, many of them derived from measured gaps. They were 0.91 and 0.93 eV off (root mean square). Half of the valence offsets were within 0.38 eV, but 19 missed by over 1 eV, and the worst by 3.9 eV. Sorted afterwards, those with a face that is said to be made neutral by a partly filled plane, or with a warning of a field, did no better than predicting no change, and those with a gap of over 6 eV were about 1.2 eV off. The work and the dipole are unchecked. About a fifth of the library was added after this comparison: most of its magnets, ordered alloys and semimetals, every crystal of over 24 atoms, and those with Pr, Nd or a noble gas.", "properties": {"valence offset": {"bar": "missed, with a mean error in a change of 0.92 eV, against a bar of 0.35 and 1.76 for predicting no change", "least_change_taken_as_resolved": "0.95 eV"}, "conduction offset": {"bar": "missed, with a mean error in a change of 0.70 eV, against a bar of 0.35 and 1.42 for predicting no change", "least_change_taken_as_resolved": "0.95 eV"}}}, "known_limit": "Our DFT code often warns that a k-mesh, which is shifted off Γ, lacks the crystal's symmetry. For 107 bulk crystals with that warning, the HSE06 gaps were within 0.1 eV of VASP's. Its effect on the slabs is untested.", "warnings": ["Nothing tests how far the two crystals would react in time, or whether this interface could be grown. Other faces, endings or oxygen contents can give very different values."], "substrate": {"formula": "SrO", "space_group": "Fm-3m", "lattice_lengths_A": [5.149, 5.149, 5.149], "face": "(100)", "cells_in_the_ending": 1, "outer_planes_before_relaxing": "SrO, SrO at 2.6 Å", "on_the_relaxed_bare_face": "each element's outermost atom lies at a depth of 0.0 Å for Sr and 0.1 Å for O", "hse06_gap_eV": 4.77, "r2scan_rvv10_gap_without_spin_orbit_coupling_eV": 3.75, "spin_orbit_coupling_included": true, "bare_ionisation_energy_eV": 4.81, "bare_electron_affinity_eV": 0.04}, "film": {"formula": "HfS3", "space_group": "P2_1/m", "lattice_lengths_A": [5.096, 3.591, 8.996], "face": "(001)", "cells_in_the_ending": 1, "outer_planes_before_relaxing": "S₂, Hf at 1.6 Å, S at 2.5 Å", "on_the_relaxed_bare_face": "each element's outermost atom lies at a depth of 0.0 Å for S and 1.6 Å for Hf", "note": "The lattice lengths are the unstrained crystal's, and the bare levels the strained film's.", "hse06_gap_eV": 1.94, "r2scan_rvv10_gap_without_spin_orbit_coupling_eV": 1.41, "spin_orbit_coupling_included": true, "bare_ionisation_energy_eV": 6.42, "bare_electron_affinity_eV": 4.48}, "fit": "3 cells of HfS₃(001) on 4 of SrO(100), with [100] along [001], in 53.0 Å² and 128 atoms; the film is strained by +1.0% and −4.4% in the plane and +1.7% along its normal", "values": {"valence_offset_eV": -0.86, "conduction_offset_eV": -3.7, "work_of_separation_J_per_m2": 0.4, "shortest_distance_across_A": 3.34, "interface_dipole_eV": 0.75, "alignment": "staggered (type II), with the lower conduction edge in HfS₃ and the higher valence edge in SrO"}, "standard_errors": {}, "definitions": {"valence_offset_eV": "The film's valence edge less the substrate's.", "conduction_offset_eV": "The film's conduction edge less the substrate's.", "work_of_separation_J_per_m2": "The energy to part the interface into two relaxed slabs, with the film still strained.", "shortest_distance_across_A": "The shortest distance between an atom of the substrate and one of the film.", "interface_dipole_eV": "How far joining raises the film's levels against the substrate's, from where a common vacuum level puts them."}, "search": ["the learned potential PET-MAD, with D3's dispersion, relaxed 32 placings, and has a work of separation of 0.66 J/m² for this one", "SrO ends, before relaxing and in one cell of its face, in SrO, SrO at 2.6 Å", "HfS₃ ends, before relaxing and in one cell of its face, in S₂, Hf at 1.6 Å, S at 2.5 Å"], "other_endings": [], "bonding": "shortest distance across 3.34 Å (S–O, the film's atom first); contacts within 1.17 times their covalent radii and 0.7 Å of both atoms' shortest: S–Sr 11.3 per nm² at 3.39–3.45 Å", "structure": {"cell_A": [[3.641, 3.641, 0.0], [-7.282, 7.282, 0.0], [0.0, 0.0, 56.0]], "symbols": "Sr O Sr O Sr O Sr O Sr O Sr O Sr O Sr O Sr O Sr O Sr O Sr O Sr O Sr O Sr O Sr O Sr O Sr O Sr O Sr O Sr O Sr O Sr O Sr O Sr O Sr O Sr O Sr O S S Hf S S Hf S S S S Hf S S Hf S S S S Hf S S Hf S S S S Hf S S Hf S S S S Hf S S Hf S S S S Hf S S Hf S S S S Hf S S Hf S S S S Hf S S Hf S S S S Hf S S Hf S S", "substrate_atoms": 56, "positions_from_the_learned_potential_A": [[-0.0, 7.28, 6.68], [-1.82, 5.46, 6.75], [-1.82, 5.46, 9.23], [-0.0, 7.28, 9.24], [-3.64, 3.64, 11.82], [-1.82, 5.46, 11.82], [-1.82, 5.46, 14.39], [-3.64, 3.64, 14.39], [-3.64, 3.64, 16.96], [-1.82, 5.46, 16.96], [-1.82, 5.46, 19.57], [-3.64, 3.64, 19.53], [-3.64, 3.64, 22.2], [-1.82, 5.46, 21.99], [-3.64, 7.28, 6.68], [-1.82, 9.1, 6.75], [-5.46, 5.46, 9.23], [-3.64, 7.28, 9.24], [-3.64, 7.28, 11.82], [-1.82, 9.1, 11.82], [-1.82, 9.1, 14.39], [-3.64, 7.28, 14.39], [-3.64, 7.28, 16.96], [-5.46, 5.46, 16.96], [-5.46, 5.46, 19.56], [-3.64, 7.28, 19.51], [-3.64, 7.29, 22.13], [-5.46, 5.47, 21.99], [3.64, 3.64, 6.68], [-5.46, 9.1, 6.75], [1.82, 1.82, 9.23], [3.64, 3.64, 9.24], [0.0, 0.0, 11.82], [-5.46, 9.1, 11.82], [-5.46, 9.1, 14.39], [0.0, 0.0, 14.39], [0.0, 0.0, 16.96], [-5.46, 9.1, 16.96], [1.82, 1.82, 19.55], [-7.28, 7.28, 19.51], [0.0, 0.0, 22.15], [-5.46, 9.1, 21.96], [-0.0, 3.64, 6.68], [1.82, 5.46, 6.75], [-1.82, 1.82, 9.23], [-0.0, 3.64, 9.24], [0.0, 3.64, 11.82], [1.82, 5.46, 11.82], [1.82, 5.46, 14.39], [0.0, 3.64, 14.39], [0.0, 3.64, 16.96], [-1.82, 1.82, 16.96], [1.82, 5.46, 19.56], [0.0, 3.64, 19.52], [0.0, 3.64, 22.14], [-1.81, 1.81, 21.99], [-2.46, 4.88, 49.32], [-0.99, 6.35, 49.31], [-2.94, 6.83, 47.71], [-4.76, 5.01, 46.84], [-1.73, 5.61, 45.83], [-3.55, 3.79, 44.96], [-1.86, 7.91, 43.37], [-4.03, 5.73, 43.35], [-1.63, 5.73, 40.26], [-0.14, 7.19, 40.25], [-2.1, 7.67, 38.65], [-3.92, 5.85, 37.78], [-0.89, 6.46, 36.76], [-2.71, 4.64, 35.89], [-4.66, 5.11, 34.3], [-3.19, 6.57, 34.28], [-0.78, 6.58, 31.19], [-2.94, 4.39, 31.18], [-1.26, 8.51, 29.58], [-3.08, 6.7, 28.71], [-0.04, 7.3, 27.69], [-1.86, 5.48, 26.85], [-3.81, 5.95, 25.23], [-2.34, 7.43, 25.23], [-4.89, 7.31, 49.32], [-3.42, 8.78, 49.31], [1.91, 1.97, 47.71], [0.09, 0.15, 46.84], [-4.15, 8.04, 45.83], [-5.97, 6.22, 44.96], [2.99, 3.05, 43.37], [0.82, 0.88, 43.35], [-4.05, 8.16, 40.26], [-2.57, 9.62, 40.25], [2.75, 2.82, 38.65], [0.94, 1.0, 37.78], [-3.31, 8.88, 36.76], [-5.13, 7.06, 35.89], [0.19, 0.26, 34.3], [1.67, 1.72, 34.28], [-3.21, 9.0, 31.19], [-5.37, 6.82, 31.18], [3.6, 3.66, 29.58], [1.78, 1.84, 28.71], [-2.47, 9.73, 27.69], [-4.29, 7.91, 26.85], [1.05, 1.11, 25.22], [2.51, 2.58, 25.23], [-0.04, 2.45, 49.32], [1.44, 3.92, 49.31], [-0.51, 4.4, 47.71], [-2.33, 2.58, 46.84], [0.7, 3.19, 45.83], [-1.12, 1.37, 44.96], [0.56, 5.48, 43.37], [-1.6, 3.31, 43.35], [0.8, 3.31, 40.26], [2.28, 4.77, 40.25], [0.33, 5.24, 38.65], [-1.49, 3.42, 37.78], [1.54, 4.03, 36.76], [-0.28, 2.21, 35.89], [-2.24, 2.68, 34.3], [-0.76, 4.15, 34.28], [1.64, 4.15, 31.19], [-0.51, 1.97, 31.18], [1.17, 6.08, 29.58], [-0.65, 4.27, 28.71], [2.39, 4.87, 27.69], [0.56, 3.05, 26.85], [-1.39, 3.54, 25.22], [0.08, 5.01, 25.22]], "relaxed_positions_A": [[-0.0, 7.28, 6.68], [-1.82, 5.46, 6.75], [-1.82, 5.46, 9.23], [-0.0, 7.28, 9.24], [-3.64, 3.64, 11.82], [-1.82, 5.46, 11.82], [-1.82, 5.46, 14.39], [-3.64, 3.64, 14.39], [-3.64, 3.64, 16.96], [-1.82, 5.46, 16.96], [-1.82, 5.46, 19.54], [-3.64, 3.64, 19.57], [-3.64, 3.64, 22.14], [-1.82, 5.46, 22.02], [-3.64, 7.28, 6.68], [-1.82, 9.1, 6.75], [-5.46, 5.46, 9.23], [-3.64, 7.28, 9.24], [-3.64, 7.28, 11.82], [-1.82, 9.1, 11.82], [-1.82, 9.1, 14.39], [-3.64, 7.28, 14.39], [-3.64, 7.28, 16.96], [-5.46, 5.46, 16.96], [-5.46, 5.46, 19.54], [-3.64, 7.28, 19.56], [-3.64, 7.28, 22.08], [-5.47, 5.46, 21.99], [3.64, 3.64, 6.68], [-5.46, 9.1, 6.75], [1.82, 1.82, 9.23], [3.64, 3.64, 9.24], [0.0, 0.0, 11.82], [-5.46, 9.1, 11.82], [-5.46, 9.1, 14.39], [0.0, 0.0, 14.39], [0.0, 0.0, 16.96], [-5.46, 9.1, 16.96], [1.82, 1.82, 19.53], [-7.28, 7.28, 19.55], [0.0, -0.0, 22.1], [-5.46, 9.1, 22.01], [-0.0, 3.64, 6.68], [1.82, 5.46, 6.75], [-1.82, 1.82, 9.23], [-0.0, 3.64, 9.24], [0.0, 3.64, 11.82], [1.82, 5.46, 11.82], [1.82, 5.46, 14.39], [0.0, 3.64, 14.39], [0.0, 3.64, 16.96], [-1.82, 1.82, 16.96], [1.82, 5.46, 19.54], [-0.0, 3.64, 19.56], [0.0, 3.64, 22.09], [-1.82, 1.81, 22.0], [-2.46, 4.88, 49.3], [-0.99, 6.36, 49.29], [-2.94, 6.83, 47.69], [-4.76, 5.01, 46.82], [-1.72, 5.62, 45.81], [-3.55, 3.8, 44.94], [-1.86, 7.91, 43.35], [-4.03, 5.74, 43.33], [-1.62, 5.74, 40.24], [-0.14, 7.2, 40.23], [-2.1, 7.68, 38.63], [-3.92, 5.86, 37.76], [-0.88, 6.46, 36.74], [-2.7, 4.64, 35.87], [-4.66, 5.12, 34.28], [-3.19, 6.58, 34.26], [-0.78, 6.58, 31.17], [-2.94, 4.4, 31.16], [-1.26, 8.52, 29.56], [-3.08, 6.7, 28.7], [-0.04, 7.3, 27.67], [-1.86, 5.48, 26.82], [-3.81, 5.95, 25.2], [-2.33, 7.43, 25.2], [-4.89, 7.31, 49.3], [-3.42, 8.78, 49.29], [1.91, 1.98, 47.69], [0.1, 0.16, 46.82], [-4.15, 8.05, 45.81], [-5.97, 6.23, 44.94], [2.99, 3.06, 43.35], [0.82, 0.88, 43.33], [-4.05, 8.17, 40.24], [-2.57, 9.62, 40.23], [2.76, 2.82, 38.63], [0.94, 1.0, 37.76], [-3.31, 8.89, 36.74], [-5.13, 7.07, 35.87], [0.19, 0.26, 34.28], [1.67, 1.73, 34.26], [-3.21, 9.01, 31.17], [-5.37, 6.83, 31.16], [3.6, 3.66, 29.56], [1.78, 1.84, 28.69], [-2.47, 9.73, 27.67], [-4.29, 7.92, 26.8], [1.04, 1.11, 25.18], [2.51, 2.58, 25.18], [-0.03, 2.46, 49.3], [1.44, 3.93, 49.29], [-0.51, 4.4, 47.69], [-2.33, 2.59, 46.82], [0.7, 3.19, 45.81], [-1.12, 1.37, 44.94], [0.56, 5.49, 43.35], [-1.6, 3.31, 43.33], [0.8, 3.31, 40.24], [2.29, 4.77, 40.23], [0.33, 5.25, 38.63], [-1.49, 3.43, 37.76], [1.54, 4.04, 36.74], [-0.28, 2.21, 35.87], [-2.24, 2.69, 34.28], [-0.76, 4.15, 34.26], [1.64, 4.15, 31.17], [-0.51, 1.97, 31.16], [1.17, 6.09, 29.56], [-0.64, 4.27, 28.7], [2.38, 4.88, 27.67], [0.57, 3.05, 26.8], [-1.4, 3.54, 25.2], [0.08, 5.02, 25.2]], "largest_force_eV_per_A": 0.024}, "run_times": ["structure search with the learned potential PET-MAD and D3 (128 atoms): 198 s on 16 vCPUs (AMD EPYC).", "r²SCAN+rVV10 potentials and edges of a bulk crystal in our DFT code, 2 runs (2 to 8 atoms): 6 to 7 s each on 16 vCPUs (Intel Xeon).", "HSE06 band edges of a bulk crystal in our DFT code, 2 runs (2 to 8 atoms): 6 to 13 s each on 16 vCPUs (Intel Xeon).", "r²SCAN+rVV10 relaxation of a slab in our DFT code, 3 runs (56 to 128 atoms): 105 to 807 s each on 16 vCPUs (Intel Xeon).", "r²SCAN+rVV10 single point of a slab in our DFT code, 3 runs (56 to 128 atoms): 32 to 912 s each on 16 vCPUs (AMD EPYC, Intel Xeon)."]}